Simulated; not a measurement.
{"formula": "Ti2Mo", "space_group": "C2/m", "property": "plasma frequency and Fermi velocity", "method": {"name": "r²SCAN", "program": "The DFT code and BoltzTraP2 26.3.1", "known_error": "In our tests on 28 metals, its plasma frequencies missed the measured ones by 13% in the median and were mostly too high, most of all in the magnets Fe and FeSn, at 1.7 and 2.6 times the measured."}, "notes": ["BoltzTraP2 interpolated the bands from 4202 irreducible k-points. The sums over the Fermi surface are at 300 K, without spin–orbit coupling. The plasma frequency is Drude's, unscreened. All electrons are taken to have one mean free path λ, which isn't calculated. Correlations that make electrons heavier are left out."], "values": {"plasma_frequency_eV": 3.52, "rms_fermi_velocity_1e5_m_per_s": 2.8, "resistivity_times_mean_free_path_1e-16_ohm_m2": 12.2, "lowest_plasma_frequency_eV": 3.3, "highest_plasma_frequency_eV": 3.82, "resistivity_times_mean_free_path_along_best_axis_1e-16_ohm_m2": 10.3, "resistivity_times_mean_free_path_along_worst_axis_1e-16_ohm_m2": 13.7}, "structure": {"cell": {"a": 9.656, "b": 4.46, "c": 5.567, "beta": 125.16}, "sites": [["Ti", "4i", 0.0241, 0, 0.2711], ["Ti", "4i", 0.3255, 0, 0.8977], ["Mo", "4i", 0.3453, 0, 0.419]], "relaxed_in": "r²SCAN", "starting_structure": "a guess, made by putting other elements into another crystal's structure, and relaxing or resizing it with learned potentials"}, "ground_state": {"method": "r²SCAN", "program": "dft", "energy_above_hull_meV_per_atom": 0, "magnetic_order": "none"}, "notes_on_the_results": {"notes": ["The plasma frequency is 3.82 eV at 14° from c, 3.43 at 14° from the normal to the bc plane and 3.30 along b, with a root mean square of 3.52.", "The resistivity times λ is 10.3 × 10⁻¹⁶ Ω m² at 7° from c, 13.3 along b and 13.7 at 7° from the normal to the bc plane, with a harmonic mean of 12.2."]}, "run_times": {"this_property": ["r²SCAN single point with band energies (6 atoms, 480 k-points, bands at 209 k-points): 19 s on 4 vCPUs (AMD EPYC).", "r²SCAN single point with band energies, 7 runs (6 atoms, 480 k-points): from 7 s (bands at 320 k-points) to 18 s (bands at 2,101 k-points) on 16 vCPUs (AMD EPYC), summing to 83 s.", "BoltzTraP2, band interpolation and Boltzmann transport, 3 runs (6 atoms): from 4 s (6 bands, 209 irreducible k-points) to 11 s (7 bands, 1,598 irreducible k-points) on 4 vCPUs (Intel Xeon), summing to 19 s.", "BoltzTraP2, band interpolation and Boltzmann transport (6 atoms, 7 bands, 4,202 irreducible k-points): 47 s on 32 vCPUs (AMD EPYC).", "Together these used 50 vCPU-minutes."]}}